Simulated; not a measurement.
{"reaction": "Ru(EtCp)(dmpd) + CH3 → Ru(CH3C(CH2)CHC(CH2)CH2)(EtCp) + CH4", "what": "Abstraction in the gas: CH3 takes H from C.", "abbreviations": {"dmpd": "2,4-dimethylpentadienyl, C7H11", "EtCp": "ethylcyclopentadienyl, C7H9"}, "about": "One reaction of two uncharged molecules in the gas. The first is a precursor for atomic layer or chemical vapour deposition, a fragment of one or the product of its earlier exchanges, and the other a co-reactant, etchant, by-product or radical that it may meet. Such reactions run where doses overlap, and are only analogues of those on a surface. The reaction was listed by rule, so the same pair may react faster in another way, and its molecules may never have been made. Each is taken as a monomer, though some, such as BH3 and many of Al's, dimerise. Formulas show which atoms are joined, and no multiple bonds.", "method": {"program": "PySCF 2.15.1, in Gaussian basis sets with density fitting. Elements beyond Kr have scalar-relativistic core potentials, and lighter ones no relativity.", "search": "The learned potential OrbMol-v2 searched each molecule's shapes, conformers and spins. It sought the path from random guesses with the bonds half made, and by drawing the free molecules together, and followed each saddle down on both sides. Isomers of one complex are taken to interconvert freely.", "structures": "The lowest few forms of each molecule and the lowest path's saddles were relaxed in ωB97X-D3(BJ), in def2-TZVP with def2-SVP on C and H. So were that path's intermediates, and the reactants' complex and the deepest one where the potential binds them by over 34 kJ/mol, in one whole spin. That functional also gave the harmonic vibrations (by finite differences), the dipoles, the Mayer bond orders and the Hirshfeld charges, whose free atoms are spherical, spin-restricted Hartree–Fock ones.", "energies": "Single points on those structures in def2-TZVPD, with no counterpoise correction. ωB97M-V is the main method, and each molecule has the spin that is lowest in it. Open shells are unrestricted, and so is a singlet saddle, pair's complex or molecule with a partly filled d shell, where ωB97X-D3(BJ) finds that lower. Those states were tested for stability only in that functional, from which the others start. The d⁰ molecules of Cr, Ru and Os were tested too, unless a doubt says otherwise, but are taken as open shells only where all four functionals prefer that by 8 kJ/mol or more, since exact exchange favours it. Other singlet molecules are restricted and untested. r²SCAN has no exact exchange, and usually puts barriers too low. Spin–orbit coupling is left out, but for the levels of free O, OH and halogen atoms, which are from separate first-order PBE0 runs in our DFT code.", "thermal_terms": "Ideal gases at 1 bar, of rigid rotors with unscaled harmonic vibrations, each in one conformer. The entropy of modes under about 100 cm⁻¹ is damped by Grimme's formula. All the methods share these terms.", "rates": "Transition-state theory from the free reactants over each saddle, with Eckart's tunnelling. That is in series with their meeting, as hard spheres 5 Å across, and with the products' parting, by detailed balance with such a meeting (or for a single product, with its falling apart at kT/h). They're forward rates, in the limit of high pressure, with any complex in a steady state. An error of 10 kJ/mol changes one eightfold at 300 °C. The shared entropies' error can be tenfold too, and isn't in the spread."}, "known_errors": ["Against measurements on small molecules, ωB97M-V missed three of our five marks. Its reaction enthalpies are off by 7 kJ/mol on average (8%) in 27 cases with no transition metal, which passed, and by 20 (24%) in 14 with one, which missed. Its 16 rates of abstraction are off threefold on average, which passed. Its 12 other rates are off twentyfold, and their changes between like cases by 106%, which missed. The worst are its only two of transition metals: Ti(NMe2)4 with NH3 is ten million times too slow, for no known reason, and Fe(CO)4 with H2, which changes spin, 20,000 times too fast. Its 20 activation energies are off by 7 kJ/mol (42%), which missed. In that order CCSD(T), which lacks that Ti case, is off by 6%, 16%, elevenfold, eightfold and 21%. Four more cases have no calculated rate. Nearly all the rates are of silanes and germanes, and none is of Mo, W, Ru, Rh or Ir, nor of an exchange between centres, a silylation, an addition to an oxo or a transfer of O.", "In 47 random cases with a rate, most of them small, a separate search from other random starts gave one over ten times higher in 1 (2%), by 300,000 times, and over ten times lower in 2.", "DFT refines only the potential's lowest saddle for a stage, unless that fails. "], "molecules": {"Ru(EtCp)(dmpd)": {"spin": "singlet", "reacting_bonds": ["C–H 1.10 Å, order 0.96"], "charges_e": ["Ru +0.34", "C -0.11"], "dipole_D": 1.03, "symmetry_number": 1}, "CH3": {"spin": "doublet", "dipole_D": 0.0, "symmetry_number": 6}, "Ru(CH3C(CH2)CHC(CH2)CH2)(EtCp)": {"spin": "doublet", "charges_e": ["Ru +0.41"], "dipole_D": 1.29, "symmetry_number": 1}, "CH4": {"spin": "singlet", "reacting_bonds": ["C–H 1.10 Å, order 1.00"], "dipole_D": 0.0, "symmetry_number": 12}}, "reaction_enthalpy_at_298_K_kJ_mol": {"ωB97M-V": -42.3, "PW6B95-D3(BJ)": -40.4, "PBE0-D3(BJ)": -39.5, "r²SCAN-D4": -40.0, "range": "2.8 kJ/mol, 7% of their mean size", "signs": "agree"}, "of_which_zero_point_kJ_mol": 3.3, "reaction_entropy_at_298_K_J_mol_K": 0.6, "ωB97M-V_reaction_free_energy_at_1_bar_kJ_mol": {"100 °C": -42.1, "200 °C": -41.3, "300 °C": -40.3, "400 °C": -39.1}, "paths": [{"whole_spin": "doublet", "tries": 224, "path": "The lowest found. A lower one may exist.", "stages": [{"saddle_between": "the reactants' complex and the products' complex, by descents on the potential, whose saddle is like this one", "imaginary_mode_cm-1": "1735i", "enthalpy_over_the_free_reactants_at_298_K_kJ_mol": {"ωB97M-V": 44.8, "PW6B95-D3(BJ)": 31.5, "PBE0-D3(BJ)": 27.4, "r²SCAN-D4": 25.5, "range": "19.3 kJ/mol, 60% of their mean size", "signs": "agree"}, "of_which_zero_point_kJ_mol": -3.3, "entropy_at_298_K_J_mol_K": -130.6, "parting": ["C–H 1.30 Å, order 0.56"], "forming": ["C–H 1.41 Å, order 0.49"], "charge_on_the_first_reactants_atoms_e": 0.02, "spin_on_them": 0.47, "structure_Å": "Ru 0.00 0.00 0.00; C 2.11 -0.25 0.21; H 2.40 -0.94 1.00; H 2.70 -0.38 -0.71; C 1.76 1.11 0.50; C 2.30 2.24 -0.31; H 2.65 1.94 -1.31; H 1.66 3.13 -0.35; H 3.38 2.65 0.28; C 0.75 1.41 1.47; H 0.46 2.46 1.56; C -0.13 0.46 2.09; C 0.08 -0.95 1.92; H -0.77 -1.57 2.23; H 1.04 -1.41 2.13; C -1.37 0.98 2.76; H -1.68 1.96 2.36; H -2.21 0.28 2.63; H -1.20 1.09 3.85; C -1.59 3.36 -1.00; H -1.52 4.41 -1.32; H -1.03 3.25 -0.06; H -2.65 3.16 -0.78; C -1.06 2.42 -2.07; H -1.64 2.55 -3.00; H -0.02 2.69 -2.33; C -1.08 0.96 -1.69; C -0.17 -0.04 -2.16; H 0.67 0.14 -2.83; C -0.57 -1.31 -1.63; H -0.10 -2.27 -1.83; C -1.72 -1.09 -0.81; H -2.26 -1.85 -0.25; C -2.04 0.30 -0.85; H -2.87 0.78 -0.32; C 4.53 3.05 0.97; H 4.66 4.11 0.73; H 5.32 2.40 0.58; H 4.28 2.86 2.03"}], "lowest_complexes_found": [{"what": "the reactants' complex", "enthalpy_over_the_free_reactants_at_298_K_kJ_mol": {"ωB97M-V": -23.8, "PW6B95-D3(BJ)": -20.8, "PBE0-D3(BJ)": -17.9, "r²SCAN-D4": -17.6, "range": "6.2 kJ/mol, 31% of their mean size", "signs": "agree"}, "entropy_at_298_K_J_mol_K": -137.8, "parting": ["C–H 1.10 Å, order 0.94"], "forming": ["C–H 3.03 Å, order 0.00"], "other_bonds_between_the_two": ["Ru–C 2.10 Å, order 0.95"], "charge_on_the_first_reactants_atoms_e": 0.2, "spin_on_them": 0.92}]}], "rates": {"°C": [100, 200, 300, 400], "log10_rate_constant_cm3_per_molecule_and_s": {"ωB97M-V": [-18.6, -17.7, -16.9, -16.4], "PW6B95-D3(BJ)": [-16.9, -16.2, -15.7, -15.4], "PBE0-D3(BJ)": [-16.3, -15.8, -15.4, -15.0], "r²SCAN-D4": [-16.1, -15.6, -15.2, -14.9], "range": [2.5, 2.1, 1.7, 1.5]}, "ωB97M-V_log10_chance_per_collision": [-9.4, -8.5, -7.8, -7.3], "ωB97M-V_limited_at_300_°C_by": "a saddle", "ωB97M-V_tunnelling_factor_at_the_highest_saddle": [9.8, 3.7, 2.4, 1.9]}, "run_times": ["search over shapes, conformers and spins, with the learned potential OrbMol-v2, 2 runs (34 to 35 atoms): 270 to 311 s each on 16 vCPUs (AMD EPYC).", "ωB97X-D3(BJ) relaxations and vibrations, and single points in four functionals, in PySCF, 2 runs (34 to 35 atoms): 7,739 to 7,988 s each on 16 vCPUs (AMD EPYC).", "search over shapes, conformers and spins, with the learned potential OrbMol-v2, 2 runs (4 to 5 atoms): 9 to 13 s each on 4 vCPUs (AMD EPYC, Intel Xeon).", "ωB97X-D3(BJ) relaxations and vibrations, and single points in four functionals, in PySCF, 2 runs (4 to 5 atoms): 15 to 17 s each on 4 vCPUs (AMD EPYC).", "search for a reaction's path, with the learned potential OrbMol-v2, 2 runs (39 atoms): 1,931 to 2,161 s each on 16 vCPUs (AMD EPYC).", "ωB97X-D3(BJ) saddle search and vibrations, and single points in four functionals, in PySCF (39 atoms): 10,954 s on 16 vCPUs (AMD EPYC).", "ωB97X-D3(BJ) relaxation of a complex, its vibrations, and single points in four functionals, in PySCF (39 atoms): 12,247 s on 16 vCPUs (AMD EPYC)."]}